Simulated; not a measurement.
{"formula": "Mo2Mn6P3", "space_group": "Pmmn", "property": "orbital make-up of the electronic states", "method": {"name": "r²SCAN, with Löwdin's projections of the states", "program": "our DFT code", "known_error": "In our tests on 61 crystals, our DFT code and VASP agreed within 0.05 eV on a centre and 1 point on a share nine times in ten, but another choice of orbitals often changes a share by 10 to 60% of itself, and typically moves a centre by 0.1 eV, or by 0.3 for an early metal's d and 0.7 for a metal's p."}, "notes": ["Our DFT code projects the states on free atoms' orbitals, made orthogonal by Löwdin's method, and our own script averages over energy, so counts and shares are approximate.", "A shell's centre is the mean energy of the middle 80% of its filled states, over all its element's atoms, and its marks are the means around their 10% and 90% points. Its count includes its share of the bonds, so a formally empty shell has one too.", "Energies are from the Fermi level, and states are counted down to −12 eV, or −17 for Mo 4d and P 3p. A shell may have gaps between its marks, so its centre is a mean and needn't be a level. Weight in a distant band can pull a mark far out, and the centre too.", "Densities of states are of both spins, and are converged to about 5%, except beside narrow peaks and in dips. Those at the Fermi level are averaged over about 0.1 eV, so beside a steep edge they take in its tail.", "The rest of the states lies in shells that aren't named, such as most elements' outer s, or in no orbital, as between the atoms. Most metals' empty p shells aren't projected on, so their neighbours' counts and shares take in part of that weight.", "The remaining notes are on the crystal's structure and ground state.", "r²SCAN can give a metal moments that are too large, or that the real one lacks, and can choose the wrong order.", "r²SCAN's large moments on Mn made several metals' volumes over 5% too large in our tests."], "values": {"filled_shells": {"Mo 4d": {"electrons_per_atom": 5.5, "centre_eV": -2.91, "lower_mark_eV": -6.5, "upper_mark_eV": -0.7}, "Mn 3d": {"electrons_per_atom": 5.8, "centre_eV": -2.56, "lower_mark_eV": -4.9, "upper_mark_eV": -0.8}, "P 3p": {"electrons_per_atom": 3.7, "centre_eV": -5.53, "lower_mark_eV": -7.3, "upper_mark_eV": -2.6}}, "states_at_the_fermi_level_per_eV_per_atom": 0.58, "mean_states_per_eV_per_atom_in_ranges_from_the_fermi_level": {"−1.5 to 0 eV": 0.75, "−0.3 to 0 eV": 0.5, "0 to 0.3 eV": 0.56, "0 to 1.5 eV": 0.7}, "shares_at_the_fermi_level_percent": {"Mn 3d": 61, "Mo 4d": 24, "P 3p": 6, "the rest": 9}, "states_at_the_fermi_level_per_eV_per_atom_of_its_element": {"Mo 4d": 0.77, "Mn 3d": 0.64, "P 3p": 0.12}}, "structure": {"origin_choice": 2, "cell": {"a": 3.437, "b": 13.306, "c": 6.135}, "sites": [["Mo", "4e", 0.25, 0.0782, 0.1116], ["Mn", "2a", 0.25, 0.25, 0.7324], ["Mn", "2b", 0.25, 0.75, 0.9357], ["Mn", "4e", 0.25, 0.0327, 0.6401], ["Mn", "4e", 0.25, 0.6503, 0.5499], ["P", "2a", 0.25, 0.25, 0.3104], ["P", "4e", 0.25, 0.6149, 0.1705]], "relaxed_in": "r²SCAN", "starting_structure": "a guess, made by putting other elements into another crystal's structure, and relaxing or resizing it with learned potentials"}, "ground_state": {"method": "r²SCAN", "program": "our DFT code", "energy_above_hull_meV_per_atom": 33, "magnetic_order": "antiferromagnetic"}, "notes_on_the_results": {"notes": ["Within 1.5 eV of the Fermi level the density of states, per eV and atom and averaged over about 0.1 eV, is highest (1.02) at −1.00 eV. Within 1.5 eV of the Fermi level it is lowest (0.43) at −0.15 eV."]}, "run_times": {"this_property": ["Our DFT code, r²SCAN single point with density of states (22 atoms, 180 k-points, 1,045-point k-mesh for the density of states, spin-polarised): 7.1 min on 16 vCPUs (Intel Xeon)."]}}